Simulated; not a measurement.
{"formula": "Rb2TiSeS2", "space_group": "Cmcm", "property": "band gap", "method": {"name": "HSE06, without phonons or spin–orbit coupling, but for the values that name the coupling", "program": "dft", "known_error": "In our tests on 150 semiconductors to which it gave 1 to 4 eV, HSE06 missed the measured gap by 0.3 eV on average, and was up to about 1 eV too narrow in ionic ones."}, "notes": ["Coordinates of k are in the reciprocal axes of the conventional cell."], "caution": "The crystal's structure or ground state is in some doubt; see the notes after the results.", "values": {"band_gap_eV": 2.03, "gap_type": "direct", "valence_top_at": "zone-boundary point k = (1, 0, 0)", "conduction_bottom_at": "zone-boundary point k = (1, 0, 0)", "least_direct_gap_eV": 2.03, "band_gap_with_spin_orbit_eV": 2.03}, "structure": {"cell": {"a": 11.843, "b": 8.968, "c": 6.497}, "sites": [["Rb", "8g", 0.1584, 0.1719, 0.25], ["Ti", "4c", 0, 0.5772, 0.25], ["Se", "4c", 0, 0.8401, 0.25], ["S", "8e", 0.3639, 0, 0]], "relaxed_in": "r²SCAN+rVV10", "starting_structure": "a guess, made by putting other elements into another crystal's structure, and relaxing or resizing it with learned potentials"}, "ground_state": {"method": "r²SCAN+rVV10", "program": "dft", "energy_above_hull_meV_per_atom": 0, "band_gap_eV": 1.37, "magnetic_order": "none"}, "notes_on_the_results": {"notes": ["Spin–orbit coupling doesn't change the gap in r²SCAN on this structure, and so is taken not to change HSE06's.", "The remaining notes are on the crystal's structure and ground state.", "Learned potentials relaxed some other structures of this formula and put them higher, and DFT didn't calculate them, so one may still be lower."]}, "run_times": {"this_property": ["HSE06 single point with band energies (12 atoms, 54 k-points, bands at 4 k-points): 35 s on 16 vCPUs (Intel Xeon).", "r²SCAN single point, 2 runs (12 atoms): 11 s (36 k-points) and 17 s (144 k-points) on 4 vCPUs (Intel Xeon).", "r²SCAN single point with band energies (12 atoms, 36 k-points, bands at 52 k-points): 12 s on 16 vCPUs (Intel Xeon).", "r²SCAN single point with band energies (12 atoms, 36 k-points, bands at 11 k-points): 18 s on 4 vCPUs (Intel Xeon).", "r²SCAN+SOC single point with band energies (12 atoms, 36 k-points, with a search for the band edges over many further k-points): 17 s on 16 vCPUs (Intel Xeon).", "Together these used 20 vCPU-minutes.", "Of these, the runs added for a study of the band edges with spin–orbit coupling (methods run: r²SCAN, r²SCAN+SOC) used 11 vCPU-minutes.", "A calculation may also rest on runs that weren't added for it."]}}